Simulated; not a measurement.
{"series": "Reactions of Ru(C6H6)(chd) in the gas: abstraction at C–H", "what_changes": "the other molecule", "about": "These values are gathered from the members' own records, and the series may have further members that aren't given here. A pair of members is compared in the methods that have both. The methods disagree on it if two put it in opposite orders, each by more than any stated margin, and it's otherwise too close to tell if one is within that margin. Signs are counted likewise. A percentage is null where the mean size is within the margin. Agreement between methods doesn't show that they're right.", "quantities": [{"quantity": "the reaction's enthalpy at 298 K, in kJ/mol", "methods_and_checks": ["Single points in def2-TZVPD in PySCF, on ωB97X-D3(BJ) structures (or in a few cases ωB97X-V's) that the learned potential OrbMol-v2 proposed, with harmonic thermal terms. Each is one reaction of free molecules in the gas, which was listed by rule, and the pair may react faster in another way. Against measurements on small molecules, ωB97M-V missed three of our five marks. Its reaction enthalpies are off by 7 kJ/mol on average (8%) in 27 cases with no transition metal, which passed, and by 20 (24%) in 14 with one, which missed. Its 16 rates of abstraction are off threefold on average, which passed. Its 12 other rates are off twentyfold, and their changes between like cases by 106%, which missed. The worst are its only two of transition metals: Ti(NMe2)4 with NH3 is ten million times too slow, for no known reason, and Fe(CO)4 with H2, which changes spin, 20,000 times too fast. Its 20 activation energies are off by 7 kJ/mol (42%), which missed. In that order CCSD(T), which lacks that Ti case, is off by 6%, 16%, elevenfold, eightfold and 21%. Four more cases have no calculated rate. Nearly all the rates are of silanes and germanes, and none is of Mo, W, Ru, Rh or Ir, nor of an exchange between centres, a silylation, an addition to an oxo or a transfer of O."], "members": [{"member": "Ru(C6H6)(chd) + Br → Ru(cyclo[CH2CHCHCHCHCH])(C6H6) + HBr (chd is 1,3-cyclohexadiene, C6H8) (C6H6 is benzene, C6H6)", "note": "Its own record has doubts.", "ωB97M-V": -5.2, "PW6B95-D3(BJ)": -15.0, "PBE0-D3(BJ)": -10.0, "r²SCAN-D4": -21.1}, {"member": "Ru(C6H6)(chd) + CH3 → Ru(cyclo[CH2CHCHCHCHCH])(C6H6) + CH4 (chd is 1,3-cyclohexadiene, C6H8) (C6H6 is benzene, C6H6)", "ωB97M-V": -85.8, "PW6B95-D3(BJ)": -92.6, "PBE0-D3(BJ)": -78.8, "r²SCAN-D4": -76.0}, {"member": "Ru(C6H6)(chd) + Cl → Ru(cyclo[CH2CHCHCHCHCH])(C6H6) + HCl (chd is 1,3-cyclohexadiene, C6H8) (C6H6 is benzene, C6H6)", "note": "Its own record has doubts.", "ωB97M-V": -78.3, "PW6B95-D3(BJ)": -82.1, "PBE0-D3(BJ)": -75.3, "r²SCAN-D4": -84.1}, {"member": "Ru(C6H6)(chd) + F → Ru(cyclo[CH2CHCHCHCHCH])(C6H6) + HF (chd is 1,3-cyclohexadiene, C6H8) (C6H6 is benzene, C6H6)", "ωB97M-V": -207.6, "PW6B95-D3(BJ)": -211.8, "PBE0-D3(BJ)": -201.3, "r²SCAN-D4": -211.3}, {"member": "Ru(C6H6)(chd) + H → Ru(cyclo[CH2CHCHCHCHCH])(C6H6) + H2 (chd is 1,3-cyclohexadiene, C6H8) (C6H6 is benzene, C6H6)", "ωB97M-V": -78.2, "PW6B95-D3(BJ)": -84.4, "PBE0-D3(BJ)": -67.6, "r²SCAN-D4": -84.8}, {"member": "Ru(C6H6)(chd) + NH2 → Ru(cyclo[CH2CHCHCHCHCH])(C6H6) + NH3 (chd is 1,3-cyclohexadiene, C6H8) (C6H6 is benzene, C6H6)", "ωB97M-V": -94.2, "PW6B95-D3(BJ)": -97.6, "PBE0-D3(BJ)": -87.3, "r²SCAN-D4": -86.1}, {"member": "Ru(C6H6)(chd) + O → Ru(cyclo[CH2CHCHCHCHCH])(C6H6) + OH (chd is 1,3-cyclohexadiene, C6H8) (C6H6 is benzene, C6H6) (O as a triplet)", "note": "Its own record has doubts.", "ωB97M-V": -76.8, "PW6B95-D3(BJ)": -79.4, "PBE0-D3(BJ)": -75.2, "r²SCAN-D4": -90.9}, {"member": "Ru(C6H6)(chd) + OH → Ru(cyclo[CH2CHCHCHCHCH])(C6H6) + H2O (chd is 1,3-cyclohexadiene, C6H8) (C6H6 is benzene, C6H6)", "note": "Its own record has doubts.", "ωB97M-V": -136.7, "PW6B95-D3(BJ)": -139.8, "PBE0-D3(BJ)": -130.5, "r²SCAN-D4": -134.4}], "agreement": {"margin": 4.0, "all methods": {"on_each_member's_sign": {"agree": 8, "disagree": 0}, "on_each_pair's_order": {"agree": 19, "disagree": 5, "too_close_to_tell": 4}}, "PW6B95-D3(BJ) against ωB97M-V": {"on_each_member's_sign": {"agree": 8, "disagree": 0}, "on_each_pair's_order": {"agree": 25, "disagree": 0, "too_close_to_tell": 3}, "mean_difference": -4.99, "mean_absolute_difference_as_percent_of_the_mean_size": 5.2, "mean_absolute_difference_in_changes_between_members_as_percent_of_their_mean_size": 4.4}, "PBE0-D3(BJ) against ωB97M-V": {"on_each_member's_sign": {"agree": 8, "disagree": 0}, "on_each_pair's_order": {"agree": 23, "disagree": 0, "too_close_to_tell": 5}, "mean_difference": 4.6, "mean_absolute_difference_as_percent_of_the_mean_size": 6.1, "mean_absolute_difference_in_changes_between_members_as_percent_of_their_mean_size": 8.3}, "r²SCAN-D4 against ωB97M-V": {"on_each_member's_sign": {"agree": 8, "disagree": 0}, "on_each_pair's_order": {"agree": 19, "disagree": 4, "too_close_to_tell": 5}, "mean_difference": -3.24, "mean_absolute_difference_as_percent_of_the_mean_size": 8.7, "mean_absolute_difference_in_changes_between_members_as_percent_of_their_mean_size": 18.0}}}, {"quantity": "the enthalpy of the fastest path's highest saddle over the free reactants at 298 K, in kJ/mol", "methods_and_checks": ["Single points in def2-TZVPD in PySCF, on ωB97X-D3(BJ) structures (or in a few cases ωB97X-V's) that the learned potential OrbMol-v2 proposed, with harmonic thermal terms. Each is one reaction of free molecules in the gas, which was listed by rule, and the pair may react faster in another way. Against measurements on small molecules, ωB97M-V missed three of our five marks. Its reaction enthalpies are off by 7 kJ/mol on average (8%) in 27 cases with no transition metal, which passed, and by 20 (24%) in 14 with one, which missed. Its 16 rates of abstraction are off threefold on average, which passed. Its 12 other rates are off twentyfold, and their changes between like cases by 106%, which missed. The worst are its only two of transition metals: Ti(NMe2)4 with NH3 is ten million times too slow, for no known reason, and Fe(CO)4 with H2, which changes spin, 20,000 times too fast. Its 20 activation energies are off by 7 kJ/mol (42%), which missed. In that order CCSD(T), which lacks that Ti case, is off by 6%, 16%, elevenfold, eightfold and 21%. Four more cases have no calculated rate. Nearly all the rates are of silanes and germanes, and none is of Mo, W, Ru, Rh or Ir, nor of an exchange between centres, a silylation, an addition to an oxo or a transfer of O."], "members": [{"member": "Ru(C6H6)(chd) + Br → Ru(cyclo[CH2CHCHCHCHCH])(C6H6) + HBr (chd is 1,3-cyclohexadiene, C6H8) (C6H6 is benzene, C6H6)", "note": "Its own record has doubts.", "ωB97M-V": -21.5, "PW6B95-D3(BJ)": -40.1, "PBE0-D3(BJ)": -49.5, "r²SCAN-D4": -62.7}, {"member": "Ru(C6H6)(chd) + CH3 → Ru(cyclo[CH2CHCHCHCHCH])(C6H6) + CH4 (chd is 1,3-cyclohexadiene, C6H8) (C6H6 is benzene, C6H6)", "ωB97M-V": 33.1, "PW6B95-D3(BJ)": 22.2, "PBE0-D3(BJ)": 18.3, "r²SCAN-D4": 18.0}, {"member": "Ru(C6H6)(chd) + Cl → Ru(cyclo[CH2CHCHCHCHCH])(C6H6) + HCl (chd is 1,3-cyclohexadiene, C6H8) (C6H6 is benzene, C6H6)", "note": "Its own record has doubts.", "ωB97M-V": -81.6, "PW6B95-D3(BJ)": -95.5, "PBE0-D3(BJ)": -100.0, "r²SCAN-D4": -114.1}, {"member": "Ru(C6H6)(chd) + H → Ru(cyclo[CH2CHCHCHCHCH])(C6H6) + H2 (chd is 1,3-cyclohexadiene, C6H8) (C6H6 is benzene, C6H6)", "ωB97M-V": 12.5, "PW6B95-D3(BJ)": 3.4, "PBE0-D3(BJ)": -0.4, "r²SCAN-D4": -16.5}, {"member": "Ru(C6H6)(chd) + OH → Ru(cyclo[CH2CHCHCHCHCH])(C6H6) + H2O (chd is 1,3-cyclohexadiene, C6H8) (C6H6 is benzene, C6H6)", "note": "Its own record has doubts.", "ωB97M-V": -58.2, "PW6B95-D3(BJ)": -63.2, "PBE0-D3(BJ)": -69.5, "r²SCAN-D4": -94.3}], "agreement": {"margin": 4.0, "all methods": {"on_each_member's_sign": {"agree": 4, "disagree": 1}, "on_each_pair's_order": {"agree": 10, "disagree": 0}}, "PW6B95-D3(BJ) against ωB97M-V": {"on_each_member's_sign": {"agree": 4, "disagree": 0, "too_close_to_tell": 1}, "on_each_pair's_order": {"agree": 10, "disagree": 0}, "mean_difference": -11.5, "mean_absolute_difference_as_percent_of_the_mean_size": 27.8, "mean_absolute_difference_in_changes_between_members_as_percent_of_their_mean_size": 10.7}, "PBE0-D3(BJ) against ωB97M-V": {"on_each_member's_sign": {"agree": 4, "disagree": 0, "too_close_to_tell": 1}, "on_each_pair's_order": {"agree": 10, "disagree": 0}, "mean_difference": -17.1, "mean_absolute_difference_as_percent_of_the_mean_size": 41.3, "mean_absolute_difference_in_changes_between_members_as_percent_of_their_mean_size": 13.0}, "r²SCAN-D4 against ωB97M-V": {"on_each_member's_sign": {"agree": 4, "disagree": 1}, "on_each_pair's_order": {"agree": 10, "disagree": 0}, "mean_difference": -30.8, "mean_absolute_difference_as_percent_of_the_mean_size": 74.4, "mean_absolute_difference_in_changes_between_members_as_percent_of_their_mean_size": 19.8}}}]}